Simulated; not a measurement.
{"material": "Pmn2₁ Ag₃PSe₄(010) on I4₁22 CdAs₂(100)", "family": "junctions of semiconductors and insulators", "design": {"substrate": "CdAs2", "film": "Ag3PSe4", "fit": 1}, "method": "One abrupt interface between two stoichiometric slabs in vacuum, at 0 K, with the film strained to the substrate. Indices are on the axes of each space group's standard setting. Each crystal was relaxed beforehand in r²SCAN+rVV10 in VASP. The learned potential PET-MAD ranked its faces and endings, and with D3 chose the arrangement, and but for magnetic metals and some other magnets set the film's thinning and inner displacements and each slab's far face, which DFT holds as they are. r²SCAN+rVV10 in our DFT code (PAW, 480 eV, dipole correction) relaxed up to 6 Å on each side of the interface, and the same atoms of each slab alone, for up to three pairs of endings. The values are those of the pair with the highest work of separation less the cost of its two cuts, which is the potential's less what the bare slabs gain in DFT. Band edges are those of the unstrained bulk crystals in HSE06, plus any spin–orbit shift from r²SCAN in VASP, lined up by the atoms' potentials in each slab's middle, and followed to the interface along any field there.", "check_against_measurements": {"summary": "The valence offsets were compared with published measurements on 103 pairs, whatever face was measured, and the conduction offsets on 40, many of them derived from measured gaps. They were 0.91 and 0.93 eV off (root mean square). Half of the valence offsets were within 0.38 eV, but 19 missed by over 1 eV, and the worst by 3.9 eV. Sorted afterwards, those with a face that is said to be made neutral by a partly filled plane, or with a warning of a field, did no better than predicting no change, and those with a gap of over 6 eV were about 1.2 eV off. The work and the dipole are unchecked. About a fifth of the library was added after this comparison: most of its magnets, ordered alloys and semimetals, every crystal of over 24 atoms, and those with Pr, Nd or a noble gas.", "properties": {"valence offset": {"bar": "missed, with a mean error in a change of 0.92 eV, against a bar of 0.35 and 1.76 for predicting no change", "least_change_taken_as_resolved": "0.95 eV"}, "conduction offset": {"bar": "missed, with a mean error in a change of 0.70 eV, against a bar of 0.35 and 1.42 for predicting no change", "least_change_taken_as_resolved": "0.95 eV"}}}, "known_limit": "Our DFT code often warns that a k-mesh, which is shifted off Γ, lacks the crystal's symmetry. For 107 bulk crystals with that warning, the HSE06 gaps were within 0.1 eV of VASP's. Its effect on the slabs is untested.", "warnings": ["Nothing tests how far the two crystals would react in time, or whether this interface could be grown. Other faces, endings or oxygen contents can give very different values."], "caution": "Some of these results are doubtful; see the notes after them.", "substrate": {"formula": "CdAs2", "space_group": "I4_122", "lattice_lengths_A": [7.997, 7.997, 4.701], "face": "(100)", "cells_in_the_ending": 1, "outer_planes_before_relaxing": "Cd, As at 0.5 Å, As₂ at 2.0 Å (the cut goes through a plane of Cd₂, and leaves it partly filled, with Cd)", "on_the_relaxed_bare_face": "each element's outermost atom lies at a depth of 0.0 Å for Cd and 0.4 Å for As", "hse06_gap_eV": 0.91, "r2scan_rvv10_gap_without_spin_orbit_coupling_eV": 0.6, "spin_orbit_coupling_included": true, "bare_ionisation_energy_eV": 4.87, "bare_electron_affinity_eV": 3.97}, "film": {"formula": "Ag3PSe4", "space_group": "Pmn2_1", "lattice_lengths_A": [7.972, 7.166, 6.817], "face": "(010)", "cells_in_the_ending": 1, "outer_planes_before_relaxing": "Se₂, Ag₂ at 0.3 Å, PSe at 1.1 Å, Ag at 1.4 Å", "on_the_relaxed_bare_face": "each element's outermost atom lies at a depth of 0.0 Å for Se, 1.1 Å for Ag and 1.1 Å for P", "note": "The lattice lengths are the unstrained crystal's, and the bare levels the strained film's.", "hse06_gap_eV": 1.33, "r2scan_rvv10_gap_without_spin_orbit_coupling_eV": 0.7, "spin_orbit_coupling_included": true, "bare_ionisation_energy_eV": 5.77, "bare_electron_affinity_eV": 4.44}, "fit": "2 cells of Ag₃PSe₄(010) on 3 of CdAs₂(100), with [100] along [010], in 112.8 Å² and 236 atoms; the film is strained by +3.4% and +0.3% in the plane and −2.2% along its normal", "values": {"valence_offset_eV": -1.2, "conduction_offset_eV": -0.78, "work_of_separation_J_per_m2": 0.43, "shortest_distance_across_A": 2.49, "interface_dipole_eV": -0.31, "alignment": "staggered (type II), with the lower conduction edge in Ag₃PSe₄ and the higher valence edge in CdAs₂"}, "standard_errors": {"valence_offset_eV": 0.2, "conduction_offset_eV": 0.2, "interface_dipole_eV": 0.2}, "definitions": {"valence_offset_eV": "The film's valence edge less the substrate's.", "conduction_offset_eV": "The film's conduction edge less the substrate's.", "work_of_separation_J_per_m2": "The energy to part the interface into two relaxed slabs, with the film still strained.", "shortest_distance_across_A": "The shortest distance between an atom of the substrate and one of the film.", "interface_dipole_eV": "How far joining raises the film's levels against the substrate's, from where a common vacuum level puts them.", "standard_errors": "Rough allowances for tied endings, a field in a slab, charge in r²SCAN's bands or a semimetal's gap on the k-mesh. They aren't statistical, and leave out the method's own error."}, "search": ["the learned potential PET-MAD, with D3's dispersion, relaxed 32 placings, and has a work of separation of 0.52 J/m² for this one", "CdAs₂ ends, before relaxing and in one cell of its face, in Cd, As at 0.5 Å, As₂ at 2.0 Å (the cut goes through a plane of Cd₂, and leaves it partly filled, with Cd)", "Ag₃PSe₄ ends, before relaxing and in one cell of its face, in Se₂, Ag₂ at 0.3 Å, PSe at 1.1 Å, Ag at 1.4 Å"], "other_endings": [], "bonding": "shortest distance across 2.49 Å (Ag–As, the film's atom first); contacts within 1.17 times their covalent radii and 0.7 Å of both atoms' shortest: Ag–As 0.9 per nm² at 2.49 Å, Se–Cd 3.5 per nm² at 2.85–2.98 Å, Ag–Cd 1.8 per nm² at 2.90–3.00 Å", "structure": {"cell_A": [[0.0, 7.997, 0.0], [-14.103, 0.0, 0.0], [0.0, 0.0, 64.8]], "symbols": "Cd As As As As Cd Cd As As As As Cd Cd As As As As Cd Cd As As As As Cd Cd As As As As Cd Cd As As As As Cd Cd As As As As Cd Cd As As As As Cd Cd As As As As Cd Cd As As As As Cd Cd As As As As Cd Cd As As As As Cd Cd As As As As Cd Cd As As As As Cd Cd As As As As Cd Cd As As As As Cd Cd As As As As Cd Cd As As As As Cd Se Se Ag Ag Se P Ag Se Se Ag P Se Ag Ag Se Se Se Se Ag Ag Se P Ag Se Se Ag P Se Ag Ag Se Se Se Se Ag Ag Se P Ag Se Se Ag P Se Ag Ag Se Se Se Se Ag Ag Se P Ag Se Se Ag P Se Ag Ag Se Se Se Se Ag Ag Se P Ag Se Se Ag P Se Ag Ag Se Se Se Se Ag Ag Se P Ag Se Se Ag P Se Ag Ag Se Se Se Se Ag Ag Se P Ag Se Se Ag P Se Ag Ag Se Se Se Se Ag Ag Se P Ag Se Se Ag P Se Ag Ag Se Se", "substrate_atoms": 108, "positions_from_the_learned_potential_A": [[-4.62, 0.51, 6.74], [-7.41, 2.21, 6.83], [-8.81, 3.61, 8.27], [-6.55, 0.55, 8.44], [-5.24, 2.1, 9.84], [-7.1, 4.06, 10.26], [-8.31, 0.09, 10.52], [-5.29, 5.99, 10.88], [-6.46, 7.51, 12.38], [-8.81, 4.48, 12.38], [-7.64, 6.0, 13.89], [-4.7, 0.0, 14.38], [-5.88, 4.0, 14.38], [-7.64, 2.0, 14.86], [-8.81, 3.51, 16.38], [-6.46, 0.48, 16.38], [-5.29, 2.0, 17.89], [-7.05, 4.0, 18.38], [-8.23, 0.0, 18.38], [-5.29, 6.0, 18.86], [-6.46, 7.51, 20.38], [-8.81, 4.48, 20.38], [-7.64, 6.0, 21.89], [-4.7, 0.0, 22.37], [-5.88, 4.0, 22.37], [-7.64, 2.0, 22.86], [-8.81, 3.51, 24.37], [-6.46, 0.48, 24.37], [-5.27, 1.99, 25.86], [-7.03, 4.02, 26.33], [-8.21, 0.04, 26.44], [-5.32, 6.03, 26.76], [-6.33, 7.68, 28.25], [-8.64, 4.66, 28.41], [-7.6, 6.4, 29.81], [-5.66, 4.86, 30.62], [-14.02, 0.51, 6.74], [-2.71, 2.21, 6.83], [-4.11, 3.61, 8.27], [-1.85, 0.55, 8.44], [-0.54, 2.1, 9.84], [-2.4, 4.06, 10.26], [-3.61, 0.09, 10.52], [-0.59, 5.99, 10.88], [-1.76, 7.51, 12.38], [-4.11, 4.48, 12.38], [-2.94, 6.0, 13.89], [-0.0, 0.0, 14.38], [-1.18, 4.0, 14.38], [-2.94, 2.0, 14.86], [-4.11, 3.51, 16.38], [-1.76, 0.48, 16.38], [-0.59, 2.0, 17.89], [-2.35, 4.0, 18.38], [-3.53, 0.0, 18.38], [-0.59, 6.0, 18.86], [-1.76, 7.51, 20.38], [-4.11, 4.48, 20.38], [-2.94, 6.0, 21.89], [-0.0, 0.0, 22.37], [-1.18, 4.0, 22.37], [-2.94, 2.0, 22.86], [-4.11, 3.51, 24.37], [-1.76, 0.48, 24.37], [-0.58, 1.99, 25.87], [-2.34, 4.03, 26.37], [-3.46, 0.01, 26.52], [-0.62, 6.03, 26.95], [-1.79, 7.47, 28.54], [-4.33, 4.35, 28.21], [-2.95, 5.67, 29.69], [-1.11, 3.81, 30.06], [-9.32, 0.51, 6.74], [-12.11, 2.21, 6.83], [-13.51, 3.61, 8.27], [-11.25, 0.55, 8.44], [-9.94, 2.1, 9.84], [-11.8, 4.06, 10.26], [-13.01, 0.09, 10.52], [-10.0, 5.99, 10.88], [-11.16, 7.51, 12.38], [-13.51, 4.48, 12.38], [-12.34, 6.0, 13.89], [-9.4, 0.0, 14.38], [-10.58, 4.0, 14.38], [-12.34, 2.0, 14.86], [-13.51, 3.51, 16.38], [-11.16, 0.48, 16.38], [-9.99, 2.0, 17.89], [-11.75, 4.0, 18.38], [-12.93, 0.0, 18.38], [-9.99, 6.0, 18.86], [-11.16, 7.51, 20.38], [-13.51, 4.48, 20.38], [-12.34, 6.0, 21.89], [-9.4, 0.0, 22.37], [-10.58, 4.0, 22.37], [-12.34, 2.0, 22.86], [-13.51, 3.51, 24.37], [-11.16, 0.48, 24.37], [-9.99, 2.01, 25.86], [-11.67, 4.08, 26.31], [-12.89, 0.04, 26.53], [-9.98, 6.08, 26.95], [-11.14, 7.59, 28.5], [-13.37, 4.54, 28.36], [-12.44, 6.14, 29.94], [-10.44, 4.5, 30.31], [-4.83, 0.71, 58.05], [-4.82, 5.11, 58.06], [-7.13, 0.92, 56.97], [-7.11, 4.86, 56.98], [-1.88, 6.89, 57.15], [-4.11, 6.91, 56.95], [-4.53, 2.91, 56.54], [-1.57, 2.9, 56.2], [-5.03, 6.9, 54.89], [-7.82, 6.89, 54.72], [-7.69, 2.9, 54.19], [-5.45, 2.9, 54.07], [-3.92, 0.76, 53.45], [-3.91, 5.05, 53.46], [-1.34, 1.08, 53.13], [-1.35, 4.72, 53.12], [-4.88, 0.72, 50.95], [-4.87, 5.08, 50.95], [-7.44, 1.06, 50.62], [-7.44, 4.75, 50.62], [-1.93, 6.9, 49.95], [-4.16, 6.9, 49.84], [-4.4, 2.9, 49.53], [-1.6, 2.9, 49.23], [-5.12, 6.9, 47.84], [-7.92, 6.89, 47.55], [-7.69, 2.9, 47.22], [-5.45, 2.9, 47.12], [-3.92, 0.76, 46.44], [-3.91, 5.05, 46.45], [-1.34, 1.08, 46.12], [-1.35, 4.72, 46.11], [-4.88, 0.72, 43.94], [-4.87, 5.08, 43.94], [-7.44, 1.06, 43.61], [-7.44, 4.75, 43.61], [-1.93, 6.9, 42.94], [-4.16, 6.9, 42.83], [-4.4, 2.9, 42.52], [-1.6, 2.9, 42.22], [-5.12, 6.9, 40.83], [-7.92, 6.89, 40.54], [-7.69, 2.9, 40.21], [-5.45, 2.9, 40.11], [-3.92, 0.76, 39.43], [-3.91, 5.05, 39.44], [-1.34, 1.08, 39.11], [-1.35, 4.72, 39.11], [-4.88, 0.72, 36.93], [-4.87, 5.08, 36.93], [-7.44, 1.06, 36.6], [-7.44, 4.75, 36.6], [-1.92, 6.88, 35.89], [-4.16, 6.91, 35.85], [-4.43, 2.91, 35.42], [-1.68, 2.9, 35.26], [-5.1, 7.07, 33.78], [-7.83, 7.34, 33.61], [-7.88, 3.02, 33.18], [-5.64, 3.41, 32.97], [-4.01, 1.29, 33.0], [-3.39, 6.11, 32.18], [-1.69, 1.65, 31.82], [-0.84, 5.15, 32.5], [-11.88, 0.71, 58.05], [-11.87, 5.11, 58.06], [-0.08, 0.92, 56.97], [-0.06, 4.86, 56.98], [-8.93, 6.89, 57.15], [-11.16, 6.91, 56.95], [-11.58, 2.91, 56.54], [-8.62, 2.9, 56.2], [-12.08, 6.9, 54.89], [-0.76, 6.89, 54.72], [-0.64, 2.9, 54.19], [-12.5, 2.9, 54.07], [-10.97, 0.76, 53.45], [-10.96, 5.05, 53.46], [-8.4, 1.08, 53.13], [-8.4, 4.72, 53.12], [-11.93, 0.72, 50.95], [-11.92, 5.08, 50.95], [-0.39, 1.06, 50.62], [-0.39, 4.75, 50.62], [-8.98, 6.9, 49.95], [-11.21, 6.9, 49.84], [-11.45, 2.9, 49.53], [-8.65, 2.9, 49.23], [-12.17, 6.9, 47.84], [-0.87, 6.89, 47.55], [-0.64, 2.9, 47.22], [-12.5, 2.9, 47.12], [-10.97, 0.76, 46.44], [-10.96, 5.05, 46.45], [-8.4, 1.08, 46.12], [-8.4, 4.72, 46.11], [-11.93, 0.72, 43.94], [-11.92, 5.08, 43.94], [-0.39, 1.06, 43.61], [-0.39, 4.75, 43.61], [-8.98, 6.9, 42.94], [-11.21, 6.9, 42.83], [-11.45, 2.9, 42.52], [-8.65, 2.9, 42.22], [-12.17, 6.9, 40.83], [-0.87, 6.89, 40.54], [-0.64, 2.9, 40.21], [-12.5, 2.9, 40.11], [-10.97, 0.76, 39.43], [-10.96, 5.05, 39.44], [-8.4, 1.08, 39.11], [-8.4, 4.72, 39.11], [-11.93, 0.72, 36.93], [-11.92, 5.08, 36.93], [-0.39, 1.06, 36.6], [-0.39, 4.75, 36.6], [-8.97, 6.88, 35.95], [-11.21, 6.91, 35.86], [-11.43, 2.9, 35.45], [-8.65, 2.84, 35.24], [-12.17, 6.92, 33.83], [-0.91, 7.78, 33.64], [-0.69, 3.1, 33.29], [-12.66, 2.41, 33.1], [-10.44, 0.46, 32.84], [-11.34, 4.57, 33.09], [-8.32, 1.29, 31.81], [-8.82, 4.92, 32.48]], "relaxed_positions_A": [[-4.62, 0.51, 6.74], [-7.41, 2.21, 6.83], [-8.81, 3.61, 8.27], [-6.55, 0.55, 8.44], [-5.24, 2.1, 9.84], [-7.1, 4.06, 10.26], [-8.31, 0.09, 10.52], [-5.29, 5.99, 10.88], [-6.46, 7.51, 12.38], [-8.81, 4.48, 12.38], [-7.64, 6.0, 13.89], [-4.7, 0.0, 14.38], [-5.88, 4.0, 14.38], [-7.64, 2.0, 14.86], [-8.81, 3.51, 16.38], [-6.46, 0.48, 16.38], [-5.29, 2.0, 17.89], [-7.05, 4.0, 18.38], [-8.23, 0.0, 18.38], [-5.29, 6.0, 18.86], [-6.46, 7.51, 20.38], [-8.81, 4.48, 20.38], [-7.64, 6.0, 21.89], [-4.7, 0.0, 22.37], [-5.88, 4.0, 22.37], [-7.64, 2.0, 22.86], [-8.81, 3.51, 24.37], [-6.46, 0.48, 24.37], [-5.27, 1.99, 25.88], [-7.0, 4.07, 26.24], [-8.19, 0.1, 26.48], [-5.35, 6.09, 26.8], [-6.33, 7.76, 28.33], [-8.62, 4.66, 28.38], [-7.66, 6.44, 29.82], [-5.72, 4.85, 30.46], [-14.02, 0.51, 6.74], [-2.71, 2.21, 6.83], [-4.11, 3.61, 8.27], [-1.85, 0.55, 8.44], [-0.54, 2.1, 9.84], [-2.4, 4.06, 10.26], [-3.61, 0.09, 10.52], [-0.59, 5.99, 10.88], [-1.76, 7.51, 12.38], [-4.11, 4.48, 12.38], [-2.94, 6.0, 13.89], [0.0, 0.0, 14.38], [-1.18, 4.0, 14.38], [-2.94, 2.0, 14.86], [-4.11, 3.51, 16.38], [-1.76, 0.48, 16.38], [-0.59, 2.0, 17.89], [-2.35, 4.0, 18.38], [-3.53, 0.0, 18.38], [-0.59, 6.0, 18.86], [-1.76, 7.51, 20.38], [-4.11, 4.48, 20.38], [-2.94, 6.0, 21.89], [0.0, 0.0, 22.37], [-1.18, 4.0, 22.37], [-2.94, 2.0, 22.86], [-4.11, 3.51, 24.37], [-1.76, 0.48, 24.37], [-0.58, 1.99, 25.89], [-2.32, 4.07, 26.28], [-3.44, 0.01, 26.49], [-0.59, 6.02, 26.93], [-1.74, 7.5, 28.51], [-4.31, 4.37, 28.2], [-2.91, 5.73, 29.66], [-1.12, 3.82, 29.99], [-9.32, 0.51, 6.74], [-12.11, 2.21, 6.83], [-13.51, 3.61, 8.27], [-11.25, 0.55, 8.44], [-9.94, 2.1, 9.84], [-11.8, 4.06, 10.26], [-13.01, 0.09, 10.52], [-10.0, 5.99, 10.88], [-11.16, 7.51, 12.38], [-13.51, 4.48, 12.38], [-12.34, 6.0, 13.89], [-9.4, 0.0, 14.38], [-10.58, 4.0, 14.38], [-12.34, 2.0, 14.86], [-13.51, 3.51, 16.38], [-11.16, 0.48, 16.38], [-9.99, 2.0, 17.89], [-11.75, 4.0, 18.38], [-12.93, 0.0, 18.38], [-9.99, 6.0, 18.86], [-11.16, 7.51, 20.38], [-13.51, 4.48, 20.38], [-12.34, 6.0, 21.89], [-9.4, 0.0, 22.37], [-10.58, 4.0, 22.37], [-12.34, 2.0, 22.86], [-13.51, 3.51, 24.37], [-11.16, 0.48, 24.37], [-10.0, 2.01, 25.89], [-11.64, 4.12, 26.24], [-12.86, 0.08, 26.54], [-10.0, 6.12, 26.95], [-11.15, 7.62, 28.55], [-13.34, 4.51, 28.36], [-12.53, 6.18, 29.98], [-10.5, 4.55, 30.12], [-4.83, 0.68, 58.03], [-4.83, 5.09, 58.04], [-7.14, 0.89, 56.95], [-7.12, 4.83, 56.96], [-1.88, 6.86, 57.13], [-4.12, 6.88, 56.93], [-4.53, 2.88, 56.53], [-1.58, 2.87, 56.19], [-5.04, 6.87, 54.88], [-7.82, 6.86, 54.71], [-7.7, 2.87, 54.18], [-5.46, 2.87, 54.05], [-3.93, 0.73, 53.44], [-3.92, 5.02, 53.44], [-1.35, 1.05, 53.12], [-1.35, 4.69, 53.11], [-4.88, 0.69, 50.94], [-4.88, 5.06, 50.93], [-7.45, 1.03, 50.61], [-7.45, 4.72, 50.61], [-1.94, 6.88, 49.94], [-4.17, 6.88, 49.83], [-4.4, 2.87, 49.51], [-1.6, 2.88, 49.21], [-5.13, 6.87, 47.82], [-7.93, 6.87, 47.53], [-7.69, 2.87, 47.21], [-5.46, 2.88, 47.11], [-3.93, 0.73, 46.43], [-3.92, 5.02, 46.43], [-1.35, 1.05, 46.11], [-1.35, 4.69, 46.1], [-4.88, 0.69, 43.93], [-4.88, 5.06, 43.93], [-7.45, 1.03, 43.6], [-7.45, 4.72, 43.6], [-1.94, 6.88, 42.93], [-4.17, 6.88, 42.82], [-4.4, 2.87, 42.5], [-1.6, 2.88, 42.2], [-5.13, 6.87, 40.81], [-7.93, 6.87, 40.52], [-7.69, 2.87, 40.2], [-5.46, 2.88, 40.1], [-3.93, 0.73, 39.42], [-3.92, 5.02, 39.42], [-1.35, 1.05, 39.1], [-1.35, 4.69, 39.09], [-4.88, 0.69, 36.92], [-4.88, 5.06, 36.92], [-7.45, 1.03, 36.59], [-7.45, 4.72, 36.59], [-1.94, 6.86, 35.86], [-4.16, 6.89, 35.82], [-4.44, 2.88, 35.39], [-1.7, 2.86, 35.3], [-5.14, 7.02, 33.79], [-7.87, 7.23, 33.58], [-7.86, 2.99, 33.17], [-5.64, 3.4, 33.01], [-4.08, 1.26, 32.88], [-3.55, 6.24, 32.0], [-1.68, 1.58, 31.87], [-0.97, 5.1, 32.52], [-11.89, 0.68, 58.03], [-11.88, 5.09, 58.04], [-0.09, 0.89, 56.95], [-0.07, 4.83, 56.96], [-8.93, 6.86, 57.13], [-11.17, 6.88, 56.93], [-11.58, 2.88, 56.53], [-8.63, 2.87, 56.19], [-12.09, 6.87, 54.88], [-0.77, 6.86, 54.71], [-0.64, 2.87, 54.18], [-12.51, 2.87, 54.05], [-10.98, 0.73, 53.44], [-10.97, 5.02, 53.44], [-8.4, 1.05, 53.12], [-8.4, 4.69, 53.11], [-11.94, 0.69, 50.94], [-11.93, 5.06, 50.93], [-0.4, 1.03, 50.61], [-0.4, 4.72, 50.61], [-8.99, 6.88, 49.94], [-11.22, 6.88, 49.83], [-11.46, 2.87, 49.51], [-8.66, 2.88, 49.21], [-12.18, 6.87, 47.82], [-0.88, 6.87, 47.53], [-0.64, 2.87, 47.21], [-12.51, 2.88, 47.11], [-10.98, 0.73, 46.43], [-10.97, 5.02, 46.43], [-8.4, 1.05, 46.11], [-8.4, 4.69, 46.1], [-11.94, 0.69, 43.93], [-11.93, 5.06, 43.93], [-0.4, 1.03, 43.6], [-0.4, 4.72, 43.6], [-8.99, 6.88, 42.93], [-11.22, 6.88, 42.82], [-11.46, 2.87, 42.5], [-8.66, 2.88, 42.2], [-12.18, 6.87, 40.81], [-0.88, 6.87, 40.52], [-0.64, 2.87, 40.2], [-12.51, 2.88, 40.1], [-10.98, 0.73, 39.42], [-10.97, 5.02, 39.42], [-8.4, 1.05, 39.1], [-8.4, 4.69, 39.09], [-11.94, 0.69, 36.92], [-11.93, 5.06, 36.92], [-0.4, 1.03, 36.59], [-0.4, 4.72, 36.59], [-8.99, 6.85, 35.97], [-11.21, 6.88, 35.83], [-11.38, 2.91, 35.41], [-8.65, 2.81, 35.26], [-12.15, 6.88, 33.79], [-0.82, 7.7, 33.58], [-0.73, 3.09, 33.31], [-12.7, 2.38, 33.16], [-10.44, 0.37, 32.67], [-11.35, 4.53, 32.9], [-8.24, 1.22, 31.83], [-8.8, 4.86, 32.44]], "largest_force_eV_per_A": 0.034}, "notes_on_the_results": {"warnings": ["CdAs₂'s bare levels, and so the dipole, are those of its partly filled plane, and may be far from a real surface's. So may the line-up, where the crystals hardly bond.", "In r²SCAN's narrower gaps the two crystals' bands overlap, so charge that passes between them may make the offsets too small.", "The joined cell has rearranged, moving an atom of Ag in Ag₃PSe₄ by 1.3 Å, and another search could end elsewhere.", "Alone, the slab of CdAs₂ has rearranged, moving an atom of Cd by 2.7 Å. Its bare levels are that slab's, and the work is measured against it."]}, "run_times": ["structure search with the learned potential PET-MAD and D3 (236 atoms): 546 s on 16 vCPUs (AMD EPYC).", "r²SCAN+rVV10 potentials and edges of a bulk crystal in our DFT code, 2 runs (6 to 16 atoms): 7 to 12 s each on 16 vCPUs (AMD EPYC).", "HSE06 band edges of a bulk crystal in our DFT code, 2 runs (6 to 16 atoms): 16 to 24 s each on 16 vCPUs (AMD EPYC).", "r²SCAN+rVV10 relaxation of a slab in our DFT code, 3 runs (108 to 236 atoms): 359 to 1,774 s each on 16 vCPUs (Intel Xeon).", "r²SCAN+rVV10 single point of a slab in our DFT code (236 atoms): 763 s on 60 vCPUs (Intel Xeon).", "r²SCAN+rVV10 single point of a slab in our DFT code, 2 runs (108 to 128 atoms): 347 to 383 s each on 16 vCPUs (Intel Xeon)."]}